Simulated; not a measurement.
{"formula": "CdAl2B28", "space_group": "P1", "property": "band gap", "method": {"name": "HSE06, without phonons or spin–orbit coupling, but for the values that name the coupling", "program": "dft", "known_error": "In our tests on 150 semiconductors to which it gave 1 to 4 eV, HSE06 missed the measured gap by 0.3 eV on average, and was up to about 1 eV too narrow in ionic ones."}, "notes": ["Whether the gap is direct is left open, since the calculated cell is nearly 2 copies of a smaller one, whose bands it folds together."], "structure": {"cell": {"a": 7.191, "b": 7.194, "c": 10.969, "alpha": 102.58, "beta": 101.27, "gamma": 111.39}, "sites": [["Cd", "1a", 0.0003, -0.0018, -0.0022], ["Cd", "1a", 0.1972, 0.4737, 0.2733], ["Al", "1a", 0.5546, 0.1791, 0.6173], ["Al", "1a", 0.5804, 0.4687, 0.8862], ["Al", "1a", 0.6136, 0.7639, 0.1507], ["Al", "1a", 0.9358, 0.5231, 0.5787], ["B", "1a", 0.1918, 0.0953, 0.2741], ["B", "1a", 0.1915, 0.2524, 0.4332], ["B", "1a", 0.1929, 0.5961, 0.774], ["B", "1a", 0.1945, 0.7539, 0.9315], ["B", "1a", 0.2122, 0.1089, 0.5481], ["B", "1a", 0.2147, 0.3574, 0.7979], ["B", "1a", 0.2169, 0.6091, 0.0483], ["B", "1a", 0.2214, 0.8632, 0.2993], ["B", "1a", 0.2301, 0.3684, 0.9654], ["B", "1a", 0.2349, 0.8722, 0.4669], ["B", "1a", 0.3511, 0.1117, 0.4235], ["B", "1a", 0.3476, 0.6083, 0.9269], ["B", "1a", 0.3614, 0.2745, 0.7083], ["B", "1a", 0.3624, 0.6746, 0.6779], ["B", "1a", 0.3653, 0.5193, 0.5247], ["B", "1a", 0.3635, 0.7767, 0.2095], ["B", "1a", 0.3671, 0.0175, 0.0238], ["B", "1a", 0.3682, 0.1774, 0.1827], ["B", "1a", 0.399, 0.2844, 0.0499], ["B", "1a", 0.4028, 0.7885, 0.5505], ["B", "1a", 0.5021, 0.0147, 0.1796], ["B", "1a", 0.5051, 0.5139, 0.6772], ["B", "1a", 0.5544, 0.1866, 0.9677], ["B", "1a", 0.5579, 0.4389, 0.2189], ["B", "1a", 0.5644, 0.6764, 0.3109], ["B", "1a", 0.5578, 0.9371, 0.7199], ["B", "1a", 0.5618, 0.6937, 0.4697], ["B", "1a", 0.5624, 0.1738, 0.8078], ["B", "1a", 0.6179, 0.7814, 0.9593], ["B", "1a", 0.6216, 0.5228, 0.5495], ["B", "1a", 0.6267, 0.2852, 0.4592], ["B", "1a", 0.6229, 0.7679, 0.7983], ["B", "1a", 0.624, 0.0206, 0.0496], ["B", "1a", 0.6271, 0.2687, 0.2996], ["B", "1a", 0.6783, 0.4419, 0.0918], ["B", "1a", 0.6843, 0.9468, 0.5901], ["B", "1a", 0.7817, 0.1711, 0.2187], ["B", "1a", 0.7858, 0.6779, 0.7182], ["B", "1a", 0.8204, 0.1876, 0.5568], ["B", "1a", 0.8168, 0.4393, 0.2443], ["B", "1a", 0.8156, 0.2797, 0.0852], ["B", "1a", 0.8192, 0.7855, 0.5884], ["B", "1a", 0.821, 0.6818, 0.0599], ["B", "1a", 0.8178, 0.9422, 0.7446], ["B", "1a", 0.8327, 0.8489, 0.3457], ["B", "1a", 0.8329, 0.3508, 0.8401], ["B", "1a", 0.9499, 0.0877, 0.3033], ["B", "1a", 0.9559, 0.5927, 0.8023], ["B", "1a", 0.9634, 0.0981, 0.4696], ["B", "1a", 0.9674, 0.3479, 0.7213], ["B", "1a", 0.9681, 0.5976, 0.969], ["B", "1a", 0.9702, 0.8499, 0.2232], ["B", "1a", 0.9895, 0.2055, 0.8357], ["B", "1a", 0.9921, 0.7063, 0.3371], ["B", "1a", 0.9891, 0.3634, 0.9924], ["B", "1a", 0.9948, 0.8595, 0.4946]], "relaxed_in": "r²SCAN", "starting_structure": "a guess, made by putting other elements into another crystal's structure, and relaxing or resizing it with learned potentials"}, "values": {"band_gap_eV": 1.32, "gap_type": null, "least_direct_gap_eV": null, "band_gap_with_spin_orbit_eV": 1.32}, "ground_state": {"method": "r²SCAN", "program": "dft", "energy_above_hull_meV_per_atom": 0, "band_gap_eV": 0.89, "magnetic_order": "none"}, "notes_on_the_results": {"notes": ["Spin–orbit coupling doesn't change the gap in r²SCAN on this structure, and so is taken not to change HSE06's."]}, "run_times": {"this_property": ["HSE06 single point with band energies (62 atoms, 36 k-points, bands at 8 k-points): 39 s on 32 vCPUs (AMD EPYC).", "r²SCAN+SOC single point with band energies (62 atoms, 48 k-points, with a search for the band edges over many further k-points): 6.0 min on 16 vCPUs (Intel Xeon).", "Together these used 2.0 vCPU-hours.", "Of these, the runs added for a study of the band edges with spin–orbit coupling (methods run: r²SCAN+SOC) used 97 vCPU-minutes.", "A calculation may also rest on runs that weren't added for it."]}}